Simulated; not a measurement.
{"formula": "BiSnF7", "space_group": "P2_1/c", "property": "band gap", "method": {"name": "HSE06, without phonons or spin–orbit coupling, but for the values that name the coupling", "program": "dft", "known_error": "In our tests on 56 compounds of Tl, Pb or Bi, HSE06 without spin–orbit coupling missed the measured gap by 0.5 eV on average, and was usually too wide."}, "notes": ["The change that spin–orbit coupling makes to the gap is from HSE06 made self-consistent with it.", "HSE06's band edges weren't searched for again with the coupling, so its gap with that may really be narrower.", "In our tests on 16 gaps under 4 eV, HSE06 with the coupling was 0.2 eV narrower than measured on average, and it can be 1 eV narrower in an ionic crystal."], "caution": "The crystal's structure or ground state is in some doubt; see the notes after the results.", "values": {"band_gap_eV": 5.48, "gap_type": "direct", "valence_top_at": "Γ", "conduction_bottom_at": "Γ", "least_direct_gap_eV": 5.48, "band_gap_with_spin_orbit_eV": 5.01, "least_direct_gap_with_spin_orbit_eV": 5.01}, "structure": {"cell": {"a": 9.154, "b": 5.619, "c": 12.293, "beta": 118.03}, "sites": [["Bi", "4e", 0.1849, 0.24, 0.2628], ["Sn", "4e", 0.2719, 0.7429, 0.0413], ["F", "4e", 0.0273, 0.7424, 0.9449], ["F", "4e", 0.0329, 0.5982, 0.7303], ["F", "4e", 0.2517, 0.5571, 0.1703], ["F", "4e", 0.2696, 0.0305, 0.1321], ["F", "4e", 0.2725, 0.0578, 0.457], ["F", "4e", 0.2887, 0.5628, 0.4143], ["F", "4e", 0.4867, 0.2222, 0.3636]], "relaxed_in": "r²SCAN", "starting_structure": "a guess, made by putting other elements into another crystal's structure, and relaxing or resizing it with learned potentials"}, "ground_state": {"method": "r²SCAN", "program": "dft", "energy_above_hull_meV_per_atom": 0, "band_gap_eV": 4.63, "band_gap_with_spin_orbit_eV": 4.2, "magnetic_order": "none"}, "notes_on_the_results": {"notes": ["The remaining notes are on the crystal's structure and ground state.", "The ground state's band edges weren't searched for again with spin–orbit coupling, so its gap with that may be too wide."]}, "run_times": {"this_property": ["HSE06 single point with band energies, 2 runs (36 atoms): 20 s (9 k-points, bands at 1 k-point) and 31 s (12 k-points, bands at 5 k-points) on 16 vCPUs (AMD EPYC).", "HSE06+SOC single point with band energies (36 atoms, 9 k-points, bands at 1 k-point): 93 s on 32 vCPUs (AMD EPYC).", "Together these used 63 vCPU-minutes."]}}